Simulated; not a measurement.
{"material": "amorphous Ge₃₆Sb₆Te₅₈", "family": "chalcogenide glasses", "design": {"Ge": 36, "As": 0, "Sb": 6, "Si": 0, "Ga": 0, "chalcogens": {"Te": 100}}, "nominal_atomic_percent": {"Ge": 36, "Sb": 6, "Te": 58.0}, "method": "One small cell of this glass, which a learned potential quenched from the melt. r²SCAN-D3 in the DFT code relaxed the atoms without spin, in a cell whose volume the potential had set, and HSE06 was run on the result. A gap lies between a cell's highest filled and lowest empty levels at Γ. The gap without tail states leaves about four orbitals per hundred atoms out of each band. The formation energy is from the elements' crystals, with no correction. The quench is many orders of magnitude faster than any real melt's, and the glass has no hydrogen or pores, so a deposited film may be denser or lighter. This composition may crystallise or unmix when it is really melted. In tests r²SCAN-D3 lowered the potential's resting cells by 20 to 75 meV/atom, so the potential's structures are approximate.", "check_against_measurements": "None of these values has been checked against measurements.", "atoms_in_the_cell": {"Ge": 29, "Sb": 6, "Te": 47}, "shows_crystalline_order": false, "formation_energy_ev_per_atom": 0.036, "r2scan_gap_ev": 0.473, "r2scan_gap_without_tail_states_ev": 0.923, "hse06_gap_ev": 0.741, "hse06_gap_without_tail_states_ev": 1.213, "relaxation": {"converged": true, "steps": 24, "energy_change_ev": -2.789, "largest_force_left_ev_per_angstrom": 0.046}, "structure_from_the_learned_potential": {"cubic_cell_side_angstrom": 13.808, "positions_angstrom": {"Ge": [[11.947, 4.575, 3.422], [0.249, 1.208, 12.969], [11.399, 12.416, 3.026], [6.473, 0.575, 7.357], [1.093, 4.935, 5.002], [5.222, 13.423, 3.777], [5.968, 4.041, 13.227], [3.144, 5.82, 10.425], [3.798, 0.686, 13.247], [10.453, 10.295, 6.817], [9.688, 8.801, 10.425], [0.804, 9.547, 10.633], [0.289, 2.142, 9.306], [9.655, 10.493, 2.817], [13.147, 8.577, 4.514], [11.329, 7.625, 11.947], [8.686, 12.293, 9.334], [2.369, 13.069, 5.762], [1.657, 3.26, 12.612], [6.185, 10.637, 0.888], [13.791, 11.985, 5.522], [8.542, 5.338, 2.075], [6.609, 3.25, 4.386], [3.339, 3.596, 5.885], [8.69, 4.841, 9.314], [12.521, 1.118, 2.569], [6.947, 6.433, 12.36], [2.09, 11.337, 13.567], [1.649, 11.97, 9.603]], "Sb": [[3.588, 7.349, 0.032], [10.312, 12.192, 13.167], [11.464, 3.18, 7.004], [6.562, 8.274, 8.456], [3.054, 8.288, 6.569], [8.622, 1.601, 11.497]], "Te": [[7.664, 11.006, 7.248], [7.734, 12.635, 11.848], [7.1, 10.444, 3.426], [3.249, 13.648, 8.133], [8.407, 5.235, 4.692], [3.606, 12.124, 11.575], [0.142, 5.395, 12.308], [0.885, 6.814, 0.771], [3.175, 1.317, 4.202], [11.131, 12.8, 5.666], [3.589, 3.588, 0.607], [4.496, 4.919, 3.816], [4.109, 11.292, 4.915], [2.18, 5.927, 7.881], [10.258, 8.574, 4.534], [3.543, 9.853, 1.437], [5.691, 13.431, 1.127], [5.618, 7.288, 5.862], [13.614, 10.239, 12.963], [1.943, 7.377, 4.066], [10.997, 6.033, 1.496], [7.542, 0.337, 4.845], [1.52, 13.608, 1.027], [9.28, 7.329, 8.17], [9.18, 13.434, 1.682], [13.537, 13.712, 10.674], [12.358, 5.714, 5.825], [9.449, 5.438, 11.894], [12.98, 7.688, 9.717], [12.221, 3.913, 9.709], [10.506, 2.437, 3.869], [7.731, 3.013, 1.127], [2.692, 2.805, 10.228], [0.427, 3.519, 2.681], [9.876, 9.594, 0.348], [5.887, 3.228, 7.061], [6.932, 7.198, 1.256], [9.01, 1.032, 8.636], [0.161, 1.887, 6.691], [11.735, 1.825, 0.09], [5.925, 5.647, 9.718], [13.778, 10.878, 3.057], [7.253, 9.165, 11.412], [3.268, 8.538, 11.188], [5.909, 2.229, 11.261], [10.976, 11.08, 9.806], [13.641, 9.73, 6.924]]}}, "structure_relaxed_by_dft": {"cubic_cell_side_angstrom": 13.808, "positions_angstrom": {"Ge": [[11.852, 4.483, 3.458], [0.339, 1.146, 12.927], [11.392, 12.518, 3.013], [6.357, 0.649, 7.702], [1.281, 4.822, 4.826], [4.977, 13.233, 3.83], [5.924, 4.248, 13.502], [3.018, 5.705, 10.282], [3.93, 0.784, 13.082], [10.44, 10.13, 6.758], [9.698, 8.878, 10.634], [0.282, 9.403, 9.768], [0.233, 1.966, 9.428], [9.756, 10.608, 2.951], [12.982, 8.216, 4.026], [11.375, 7.562, 12.013], [8.687, 12.162, 9.196], [2.174, 12.602, 5.636], [1.751, 3.163, 12.516], [7.125, 11.823, 0.976], [13.742, 11.511, 5.331], [8.296, 5.451, 2.431], [6.529, 3.367, 5.255], [3.066, 3.383, 6.293], [8.417, 5.168, 9.51], [12.914, 1.152, 2.656], [6.917, 6.839, 12.857], [2.296, 11.33, 13.174], [1.962, 11.964, 9.616]], "Sb": [[3.905, 7.775, 12.837], [10.564, 12.193, 13.047], [11.382, 3.183, 7.164], [6.367, 8.622, 8.473], [3.04, 8.137, 6.576], [8.805, 1.584, 11.53]], "Te": [[7.738, 11.272, 6.871], [7.857, 12.51, 11.809], [7.249, 10.957, 3.583], [2.887, 13.736, 7.877], [8.51, 5.088, 5.037], [3.987, 12.178, 11.356], [0.331, 5.355, 12.086], [1.472, 7.02, 0.179], [2.668, 0.86, 4.132], [11.353, 12.585, 5.817], [3.441, 3.388, 0.693], [4.47, 4.375, 4.068], [3.818, 10.701, 5.074], [2.007, 5.54, 7.84], [10.127, 8.584, 4.511], [3.757, 9.836, 0.949], [5.625, 0.25, 1.302], [5.744, 7.438, 5.984], [0.0, 10.34, 12.419], [2.138, 7.221, 4.015], [10.78, 5.995, 1.693], [7.183, 0.812, 5.077], [1.669, 13.467, 0.832], [9.091, 7.613, 8.335], [9.164, 13.625, 1.283], [13.643, 13.519, 10.746], [12.494, 5.57, 5.806], [9.384, 5.649, 12.083], [12.512, 7.171, 9.613], [12.005, 3.421, 10.075], [10.778, 2.196, 4.018], [7.525, 3.136, 1.53], [2.74, 2.598, 10.143], [0.364, 3.925, 2.454], [10.067, 9.723, 0.471], [5.855, 3.333, 7.765], [6.848, 7.45, 1.799], [9.042, 0.964, 8.717], [13.757, 1.685, 6.883], [11.936, 1.884, 0.176], [5.914, 6.17, 9.976], [13.612, 10.693, 2.815], [7.318, 9.451, 11.598], [2.992, 8.562, 10.142], [6.049, 2.329, 11.506], [11.018, 11.1, 9.82], [13.547, 9.237, 6.559]]}}, "run_times": ["a learned potential's quench at 0.5 K/ps in LAMMPS, 4 melts to a run, 4 runs (400 atoms): 7,089 to 7,245 s each on 4 vCPUs (Intel Xeon).", "a learned potential's quench of 6 small cells in LAMMPS (79 atoms): 246 s on 4 vCPUs (Intel Xeon).", "r²SCAN-D3 relaxation, 6 runs (79 to 82 atoms): 192 to 476 s each on 16 vCPUs (AMD EPYC, Intel Xeon).", "r²SCAN-D3 single point, 6 runs (79 to 82 atoms): 9 to 22 s each on 16 vCPUs (AMD EPYC, Intel Xeon).", "HSE06 single point, 6 runs (79 to 82 atoms): 30 to 93 s each on 16 vCPUs (AMD EPYC, Intel Xeon)."]}